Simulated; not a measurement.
{"material": "P-4m2 Ga₂AsP(001) [zincblende (100)] on I4₁/a BaMoO₄(001)", "family": "junctions of semiconductors and insulators", "design": {"substrate": "BaMoO4", "film": "Ga2AsP", "fit": 1}, "method": "One abrupt interface between two stoichiometric slabs in vacuum, at 0 K, with the film strained to the substrate. Indices are on the axes of each space group's standard setting. Each crystal was relaxed beforehand in r²SCAN+rVV10 in VASP. The learned potential PET-MAD ranked its faces and endings, and with D3 chose the arrangement, and but for magnetic metals and some other magnets set the film's thinning and inner displacements and each slab's far face, which DFT holds as they are. r²SCAN+rVV10 in our DFT code (PAW, 480 eV, dipole correction) relaxed up to 6 Å on each side of the interface, and the same atoms of each slab alone, for up to three pairs of endings. The values are those of the pair with the highest work of separation less the cost of its two cuts, which is the potential's less what the bare slabs gain in DFT. Band edges are those of the unstrained bulk crystals in HSE06, plus any spin–orbit shift from r²SCAN in VASP, lined up by the atoms' potentials in each slab's middle, and followed to the interface along any field there.", "check_against_measurements": {"summary": "The valence offsets were compared with published measurements on 103 pairs, whatever face was measured, and the conduction offsets on 40, many of them derived from measured gaps. They were 0.91 and 0.93 eV off (root mean square). Half of the valence offsets were within 0.38 eV, but 19 missed by over 1 eV, and the worst by 3.9 eV. Sorted afterwards, those with a face that is said to be made neutral by a partly filled plane, or with a warning of a field, did no better than predicting no change, and those with a gap of over 6 eV were about 1.2 eV off. The work and the dipole are unchecked. About a fifth of the library was added after this comparison: most of its magnets, ordered alloys and semimetals, every crystal of over 24 atoms, and those with Pr, Nd or a noble gas.", "properties": {"valence offset": {"bar": "missed, with a mean error in a change of 0.92 eV, against a bar of 0.35 and 1.76 for predicting no change", "least_change_taken_as_resolved": "0.95 eV"}, "conduction offset": {"bar": "missed, with a mean error in a change of 0.70 eV, against a bar of 0.35 and 1.42 for predicting no change", "least_change_taken_as_resolved": "0.95 eV"}}}, "warnings": ["Under this face, Ga₂AsP's ordered cell has planes with unlike shares of As and P, where a random alloy's are alike. So its bare levels and the values belong to this ordering and ending, and needn't be the alloy's.", "Ga₂AsP is a small ordered cell, which stands for a crystal whose mixed atoms are usually disordered. Its gap and band edges may differ from a random one's by a few tenths of an eV.", "Nothing tests how far the two crystals would react in time, or whether this interface could be grown. Other faces, endings or oxygen contents can give very different values."], "caution": "Some of these results are doubtful; see the notes after them.", "substrate": {"formula": "BaMoO4", "space_group": "I4_1/a", "lattice_lengths_A": [5.588, 5.588, 12.626], "face": "(001)", "cells_in_the_ending": 1, "outer_planes_before_relaxing": "O₂, BaMo at 1.0 Å, O₂ at 2.0 Å", "on_the_relaxed_bare_face": "each element's outermost atom lies at a depth of 0.0 Å for O, 0.9 Å for Ba and 1.0 Å for Mo", "hse06_gap_eV": 5.52, "r2scan_rvv10_gap_without_spin_orbit_coupling_eV": 4.45, "spin_orbit_coupling_included": true, "bare_ionisation_energy_eV": 7.99, "bare_electron_affinity_eV": 2.47}, "film": {"formula": "Ga2AsP", "space_group": "P-4m2", "lattice_lengths_A": [3.912, 3.912, 5.561], "face": "(001)", "cells_in_the_ending": 2, "outer_planes_before_relaxing": "Ga, P₂ at 1.3 Å, Ga₂ at 2.7 Å", "on_the_relaxed_bare_face": "each element's outermost atom lies at a depth of 0.0 Å for Ga, 0.2 Å for P and 3.0 Å for As", "note": "The lattice lengths are the unstrained crystal's, and the bare levels the strained film's.", "hse06_gap_eV": 1.76, "r2scan_rvv10_gap_without_spin_orbit_coupling_eV": 1.45, "spin_orbit_coupling_included": true, "bare_ionisation_energy_eV": 5.14, "bare_electron_affinity_eV": 3.38}, "fit": "2 cells of Ga₂AsP(001) on 1 of BaMoO₄(001), with [110] along [100], in 31.2 Å² and 68 atoms; the film is strained by +1.0% and +1.0% in the plane and −0.8% along its normal", "values": {"valence_offset_eV": 4.47, "conduction_offset_eV": 0.7, "work_of_separation_J_per_m2": 0.83, "shortest_distance_across_A": 2.1, "interface_dipole_eV": 1.61, "alignment": "staggered (type II), with the lower conduction edge in BaMoO₄ and the higher valence edge in Ga₂AsP"}, "standard_errors": {}, "definitions": {"valence_offset_eV": "The film's valence edge less the substrate's.", "conduction_offset_eV": "The film's conduction edge less the substrate's.", "work_of_separation_J_per_m2": "The energy to part the interface into two relaxed slabs, with the film still strained.", "shortest_distance_across_A": "The shortest distance between an atom of the substrate and one of the film.", "interface_dipole_eV": "How far joining raises the film's levels against the substrate's, from where a common vacuum level puts them."}, "search": ["the learned potential PET-MAD, with D3's dispersion, relaxed 32 placings of 2 pairs of endings, and has a work of separation of 0.87 J/m² for this one", "BaMoO₄ ends, before relaxing and in one cell of its face, in O₂, BaMo at 1.0 Å, O₂ at 2.0 Å", "Ga₂AsP(001) is made neutral by a partly filled outer plane, and ends, before relaxing and in 2 cells of its face, in Ga, P₂ at 1.3 Å, Ga₂ at 2.7 Å", "Ga₂AsP's indices are on its ordered cell's axes, and its (001) is the (100) face of its parent zincblende"], "other_endings": ["in the same DFT with Ga₂AsP ending in Ga, As₂ at 1.4 Å, Ga₂ at 2.9 Å, which ranks 0.07 J/m² behind: valence offset +4.53 eV, conduction offset +0.76 eV, dipole +1.52 eV and work of separation 0.77 J/m², with a bare ionisation energy of 4.98 eV for Ga₂AsP and Ga–O nearest across (its joined cell's furthest atom, of Ga, moved 0.78 Å)"], "bonding": "shortest distance across 2.10 Å (Ga–O, the film's atom first); contacts within 1.17 times their covalent radii and 0.7 Å of both atoms' shortest: Ga–O 6.4 per nm² at 2.10 Å, P–Ba 6.4 per nm² at 3.44–3.45 Å", "structure": {"cell_A": [[5.588, 0.0, 0.0], [0.0, 5.588, 0.0], [0.0, 0.0, 53.76]], "symbols": "O O Ba Mo O O O O Ba Mo O O O O Ba Mo O O O O Ba Mo O O O O Ba Mo O O O O Ba Mo O O Ga As As Ga Ga P P Ga Ga As As Ga Ga P P Ga Ga As As Ga Ga P P Ga Ga As As Ga Ga P P Ga", "substrate_atoms": 36, "positions_from_the_learned_potential_A": [[1.22, 3.56, 7.28], [4.35, 2.03, 7.28], [2.79, 5.59, 8.22], [5.58, 2.79, 8.27], [4.81, 4.1, 9.22], [0.78, 1.48, 9.21], [3.49, 1.49, 10.38], [2.09, 4.09, 10.38], [5.59, 0.0, 11.36], [2.79, 2.79, 11.36], [1.5, 2.1, 12.35], [4.09, 3.49, 12.35], [4.09, 0.69, 13.52], [1.5, 4.9, 13.52], [0.0, 2.79, 14.52], [2.79, 0.0, 14.52], [2.1, 1.3, 15.51], [3.49, 4.29, 15.51], [0.69, 4.29, 16.68], [4.9, 1.3, 16.68], [2.79, 2.79, 17.67], [0.0, 0.0, 17.67], [4.29, 4.9, 18.67], [1.3, 0.69, 18.67], [1.3, 3.49, 19.84], [4.29, 2.1, 19.84], [2.79, 5.59, 20.78], [0.0, 2.79, 20.82], [4.92, 4.09, 21.82], [0.68, 1.49, 21.82], [3.43, 1.49, 23.08], [2.18, 4.1, 23.09], [0.01, 5.59, 23.98], [2.81, 2.79, 24.08], [1.35, 2.1, 24.91], [4.27, 3.47, 24.9], [2.82, 5.58, 46.48], [4.43, 3.96, 46.38], [1.2, 1.6, 46.38], [2.81, 2.78, 44.86], [0.02, 5.58, 44.86], [4.21, 1.38, 43.5], [1.42, 4.18, 43.5], [0.02, 2.78, 42.17], [2.81, 5.58, 42.17], [4.21, 4.18, 40.75], [1.42, 1.39, 40.75], [2.81, 2.78, 39.32], [0.02, 5.58, 39.32], [4.21, 1.39, 37.99], [1.42, 4.18, 37.99], [0.02, 2.78, 36.66], [2.81, 5.58, 36.66], [4.21, 4.18, 35.23], [1.42, 1.39, 35.23], [2.81, 2.78, 33.8], [0.02, 5.58, 33.8], [4.21, 1.39, 32.47], [1.42, 4.18, 32.47], [0.02, 2.79, 31.13], [2.81, 5.58, 31.12], [4.2, 4.16, 29.73], [1.43, 1.42, 29.73], [2.81, 2.79, 28.23], [0.02, 5.58, 28.34], [4.12, 1.2, 26.95], [1.5, 4.38, 26.94], [0.02, 2.79, 26.31]], "relaxed_positions_A": [[1.22, 3.56, 7.28], [4.35, 2.03, 7.28], [2.79, 5.59, 8.22], [5.58, 2.79, 8.27], [4.81, 4.1, 9.22], [0.78, 1.48, 9.21], [3.49, 1.49, 10.38], [2.09, 4.09, 10.38], [5.59, 0.0, 11.36], [2.79, 2.79, 11.36], [1.5, 2.1, 12.35], [4.09, 3.49, 12.35], [4.09, 0.69, 13.52], [1.5, 4.9, 13.52], [0.0, 2.79, 14.52], [2.79, 0.0, 14.52], [2.1, 1.3, 15.51], [3.49, 4.29, 15.51], [0.69, 4.29, 16.68], [4.9, 1.3, 16.68], [2.79, 2.79, 17.67], [0.0, 0.0, 17.67], [4.29, 4.9, 18.67], [1.3, 0.69, 18.67], [1.3, 3.49, 19.84], [4.29, 2.1, 19.84], [2.8, 5.59, 20.84], [0.0, 2.79, 20.83], [4.92, 4.1, 21.81], [0.67, 1.49, 21.81], [3.45, 1.51, 23.04], [2.15, 4.08, 23.05], [0.0, 5.59, 24.04], [2.8, 2.79, 24.05], [1.37, 2.09, 24.89], [4.24, 3.49, 24.89], [2.81, 5.58, 46.46], [4.42, 3.97, 46.36], [1.2, 1.61, 46.36], [2.81, 2.78, 44.84], [0.02, 5.58, 44.84], [4.2, 1.39, 43.48], [1.42, 4.19, 43.48], [0.01, 2.79, 42.16], [2.81, 5.58, 42.16], [4.21, 4.19, 40.73], [1.41, 1.39, 40.73], [2.81, 2.79, 39.3], [0.01, 5.58, 39.3], [4.21, 1.39, 37.97], [1.41, 4.19, 37.97], [0.01, 2.79, 36.64], [2.81, 5.58, 36.64], [4.21, 4.19, 35.21], [1.41, 1.39, 35.21], [2.81, 2.79, 33.79], [0.01, 5.58, 33.79], [4.21, 1.39, 32.46], [1.41, 4.19, 32.46], [0.01, 2.79, 31.14], [2.81, 5.58, 31.12], [4.2, 4.16, 29.71], [1.42, 1.42, 29.71], [2.81, 2.79, 28.22], [0.01, 5.59, 28.33], [4.11, 1.2, 26.9], [1.5, 4.39, 26.9], [0.01, 2.79, 26.33]], "largest_force_eV_per_A": 0.057}, "notes_on_the_results": {"known_limit": "Our DFT code often warns that a k-mesh, which is shifted off Γ, lacks the crystal's symmetry. For 107 bulk crystals with that warning, the HSE06 gaps were within 0.1 eV of VASP's. Its effect on the slabs is untested. ", "warnings": ["Ga₂AsP's bare levels, and so the dipole, are those of its partly filled plane, and may be far from a real surface's. So may the line-up, where the crystals hardly bond."]}, "run_times": ["structure search with the learned potential PET-MAD and D3 (68 atoms): 143 s on 16 vCPUs (Intel Xeon).", "r²SCAN+rVV10 potentials and edges of a bulk crystal in our DFT code, 2 runs (4 to 12 atoms): 6 to 7 s each on 16 vCPUs (AMD EPYC, Intel Xeon).", "HSE06 band edges of a bulk crystal in our DFT code, 2 runs (4 to 12 atoms): 6 to 9 s each on 16 vCPUs (AMD EPYC).", "r²SCAN+rVV10 relaxation of a slab in our DFT code, 5 runs (32 to 68 atoms): 41 to 288 s each on 16 vCPUs (AMD EPYC, Intel Xeon).", "r²SCAN+rVV10 single point of a slab in our DFT code, 5 runs (32 to 68 atoms): 13 to 64 s each on 16 vCPUs (AMD EPYC, Intel Xeon)."]}